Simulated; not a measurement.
{"formula": "CdAlBr4", "space_group": "P-1", "property": "effective masses", "method": {"name": "r²SCAN+rVV10 without spin–orbit coupling or phonons, as the bare bands' conductivity masses, averaged over each edge's carriers at 300 K", "program": "The DFT code and BoltzTraP2 26.3.1", "known_error": "We have no test on bands as narrow as its holes', whose masses depend strongly on the functional, and whose real carriers often hop as small polarons, while in our tests the electrons' masses of 12 semiconductors were 8% off HSE06's."}, "notes": ["A carrier's mass is the harmonic mean over directions.", "The distance to the next band is the least at one k-point, among the states within 0.1 eV of the edge.", "Coordinates of k are in the reciprocal axes of the conventional cell.", "The remaining notes are on the crystal's structure and ground state.", "The gap of a halide in r²SCAN+rVV10 is typically 25 to 35% too narrow, by our tests."], "structure": {"cell": {"a": 6.728, "b": 6.724, "c": 9.755, "alpha": 76.49, "beta": 83.1, "gamma": 59.82}, "sites": [["Cd", "2i", 0.0052, 0.451, 0.1383], ["Al", "2i", 0.3336, 0.7527, 0.2368], ["Br", "2i", 0.0183, 0.7077, 0.3263], ["Br", "2i", 0.3187, 0.05, 0.329], ["Br", "2i", 0.3333, 0.8358, 0.9977], ["Br", "2i", 0.3365, 0.5948, 0.6758]], "relaxed_in": "r²SCAN+rVV10", "starting_structure": "a guess, made by putting other elements into another crystal's structure, and relaxing or resizing it with learned potentials"}, "values": {"electron_mass_mₑ": 0.66, "electron_masses_by_direction_mₑ": {"at 10° from [01−1]": 0.48, "at 12° from the normal to the bc plane": 0.75, "at 13° from [111]": 0.9}, "electron_mass_within_layers_mₑ": 0.74, "electron_density_of_states_mass_mₑ": 0.65, "effective_density_of_conduction_states_at_300_K_per_cm3": 1.3e+19, "conduction_bottom_at": "zone-boundary point k = (0, 0, 0.5)", "distance_to_the_next_conduction_band_eV": 1.33, "hole_mass_mₑ": 4.8, "hole_masses_by_direction_mₑ": {"at 18° from [01−1]": 2.9, "at 24° from [1−1−1]": 5.7, "at 20° from [101]": 9.3}, "hole_mass_within_layers_mₑ": 5.2, "hole_density_of_states_mass_mₑ": 8.2, "effective_density_of_valence_states_at_300_K_per_cm3": 5.9e+20, "valence_top_at": "zone-boundary point k = (0.5, 0.5, 0)", "distance_to_the_next_valence_band_eV": 0.89}, "ground_state": {"method": "r²SCAN+rVV10", "program": "dft", "energy_above_hull_meV_per_atom": 0, "magnetic_order": "none"}, "run_times": {"this_property": ["r²SCAN+rVV10 single point with band energies, 5 runs (12 atoms, 24 k-points): from 6 s (bands at 74 k-points) to 25 s (bands at 304 k-points) on 16 vCPUs (Intel Xeon), summing to 78 s.", "BoltzTraP2, band interpolation and Boltzmann transport (12 atoms, 2 bands, 604 irreducible k-points): 4 s on 4 vCPUs (AMD EPYC).", "Together these used 21 vCPU-minutes."]}}